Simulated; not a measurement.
{"formula": "Zn2AsAt", "space_group": "I-42d", "property": "band gap", "method": {"name": "HSE06, without phonons or spin–orbit coupling, but for the values that name the coupling", "program": "dft", "known_error": "We have no test against measurement on compounds of Po or At, and in our tests on 56 of Tl, Pb or Bi, HSE06 without spin–orbit coupling missed the measured gap by 0.5 eV on average, and was usually too wide."}, "notes": ["The change that spin–orbit coupling makes to the gap is from HSE06 made self-consistent with it.", "In our tests on 16 gaps under 4 eV, HSE06 with the coupling was 0.2 eV narrower than measured on average, and it can be 1 eV narrower in an ionic crystal.", "The remaining notes are on the crystal's structure and ground state.", "Nearly all the compounds of At from which the hull is built are copies of like elements' compounds, so a missing competing phase is likelier than usual.", "Spin–orbit coupling, left out unless a result names it, is strong in At. In our r²SCAN tests it raised four astatides' formation energies by 0.2 eV per At atom, lowered KAtF₄'s by as much, and narrowed the astatides' gaps by up to 0.9 eV.", "The ground state's two gaps alone don't show whether spin–orbit coupling has inverted the bands."], "structure": {"cell": {"a": 6.094, "c": 12.009}, "sites": [["Zn", "8d", 0.1673, 0.25, 0.125], ["As", "4a", 0, 0, 0], ["At", "4b", 0, 0, 0.5]], "relaxed_in": "r²SCAN+rVV10", "starting_structure": "a guess, made by putting other elements into another crystal's structure, with its cell estimated from like compounds, by learned potentials and a fit to DFT's volumes"}, "values": {"band_gap_eV": 1.61, "gap_type": "direct", "valence_top_at": "Γ", "conduction_bottom_at": "Γ", "least_direct_gap_eV": 1.61, "band_gap_with_spin_orbit_eV": 1.09, "least_direct_gap_with_spin_orbit_eV": 1.09}, "ground_state": {"method": "r²SCAN+rVV10", "program": "dft", "energy_above_hull_meV_per_atom": 0, "band_gap_eV": 1.2, "band_gap_with_spin_orbit_eV": 0.75, "magnetic_order": "none"}, "run_times": {"this_property": ["HSE06 single point with band energies (8 atoms, 75 k-points, bands at 2 k-points): 62 s on 16 vCPUs (Intel Xeon).", "HSE06+SOC single point (8 atoms, 75 k-points): 5.2 min on 16 vCPUs (Intel Xeon).", "Together these used 1.7 vCPU-hours."]}}